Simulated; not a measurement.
{"series": "Selective deposition: each precursor on a layer of Hthd [2,2,6,6-tetramethyl-3,5-heptanedione (enol)] on amorphous Si₃N₄ with 4.3 NH₂ and 4.3 NH per nm²", "what_changes": "the precursor", "about": "These values are gathered from the members' own records, and the series may have further members that aren't given here. A pair of members is compared in the methods that have both. The methods disagree on it if two put it in opposite orders, each by more than any stated margin, and it's otherwise too close to tell if one is within that margin. Signs are counted likewise. A percentage is null where the mean size is within the margin. Agreement between methods doesn't show that they're right.", "quantities": [{"quantity": "the whole precursor's adsorption energy on the full layer, in eV", "methods_and_checks": ["Plane-wave PAW DFT on slabs in the DFT code. Learned potentials proposed the structures, r²SCAN+rVV10 converged them, and any other method is a single point on those. Energies have no zero-point terms. Each member has the fastest of its searched reactions, by transition-state theory at 250 °C and 10 Pa, so the sort can change along the series. A product can fall back until its by-product leaves, or until a further step uses it up, which is assumed to take a second. An H atom that splits off an arriving molecule on a metal is assumed not to return. The layer is one packing in a small periodic cell, on an ideal slab, and a missing molecule repeats in every cell. A real layer has a range of gaps, and boundaries and dirt, and can spread aside to make room. A co-reactant can also change it, as by hydrolysing a silane's remaining ligands. So these numbers don't say whether a real film grows. No barrier in a layer has been checked against a measurement. Forty cases on layers were searched again, from another seed and with twice the effort. In r²SCAN+rVV10, 76 bound states moved by 0.06 eV on average (5% of the binding), and three were lower by 0.2 to 0.9 eV. 126 reactions' tops moved by 0.15 eV (13% of their mean distance from the gas's level): 12 were lower by 0.2 to 1.3 eV, and 14 higher by 0.2 to 1.0. So the fastest rate at 250 °C moved over a hundredfold on 17 of 75 faces. Both searches share their potentials and their rules for sites, and can miss the same path. These are calculated steps on ideal slabs, and no forecast of whether or where a film grows, even where the methods agree. A rule that we built on such steps called 22 of 50 published cases of selective deposition rightly (44%), where always saying “no selectivity” gets 25."], "members": [{"member": "HfCl₄ [hafnium tetrachloride]", "r²SCAN+rVV10": -0.42, "rev-vdW-DF2": -0.37, "optB88-vdW": -0.56, "HSE06-D3(BJ)": -0.49}, {"member": "Mo(CO)₆ [hexacarbonylmolybdenum]", "r²SCAN+rVV10": -0.43, "rev-vdW-DF2": -0.35, "optB88-vdW": -0.59, "HSE06-D3(BJ)": -0.45, "ωB97M-V": -0.5}, {"member": "MoCl₅ [molybdenum pentachloride]", "r²SCAN+rVV10": -0.77, "rev-vdW-DF2": -0.7, "optB88-vdW": -0.94, "HSE06-D3(BJ)": -0.63}, {"member": "MoO₂Cl₂ [dichlorodioxomolybdenum]", "r²SCAN+rVV10": -0.4, "rev-vdW-DF2": -0.35, "optB88-vdW": -0.52, "HSE06-D3(BJ)": -0.46}, {"member": "Ru(tmm)(CO)₃ [tricarbonyl(trimethylenemethane)ruthenium]", "r²SCAN+rVV10": -0.52, "rev-vdW-DF2": -0.45, "optB88-vdW": -0.69, "HSE06-D3(BJ)": -0.51, "ωB97M-V": -0.59}, {"member": "RuO₄ [ruthenium tetroxide]", "r²SCAN+rVV10": -0.55, "rev-vdW-DF2": -0.5, "optB88-vdW": -0.66, "HSE06-D3(BJ)": -0.38}]}, {"quantity": "the energy of the fastest reaction's top on the full layer, from the reactants, in eV", "methods_and_checks": ["Plane-wave PAW DFT on slabs in the DFT code. Learned potentials proposed the structures, r²SCAN+rVV10 converged them, and any other method is a single point on those. Energies have no zero-point terms. Each member has the fastest of its searched reactions, by transition-state theory at 250 °C and 10 Pa, so the sort can change along the series. A product can fall back until its by-product leaves, or until a further step uses it up, which is assumed to take a second. An H atom that splits off an arriving molecule on a metal is assumed not to return. The layer is one packing in a small periodic cell, on an ideal slab, and a missing molecule repeats in every cell. A real layer has a range of gaps, and boundaries and dirt, and can spread aside to make room. A co-reactant can also change it, as by hydrolysing a silane's remaining ligands. So these numbers don't say whether a real film grows. No barrier in a layer has been checked against a measurement. Forty cases on layers were searched again, from another seed and with twice the effort. In r²SCAN+rVV10, 76 bound states moved by 0.06 eV on average (5% of the binding), and three were lower by 0.2 to 0.9 eV. 126 reactions' tops moved by 0.15 eV (13% of their mean distance from the gas's level): 12 were lower by 0.2 to 1.3 eV, and 14 higher by 0.2 to 1.0. So the fastest rate at 250 °C moved over a hundredfold on 17 of 75 faces. Both searches share their potentials and their rules for sites, and can miss the same path. These are calculated steps on ideal slabs, and no forecast of whether or where a film grows, even where the methods agree. A rule that we built on such steps called 22 of 50 published cases of selective deposition rightly (44%), where always saying “no selectivity” gets 25."], "members": [{"member": "HfCl₄ [hafnium tetrachloride]", "note": "N–H* + HfCl₄ → N–HfCl₃* + HCl.", "r²SCAN+rVV10": 2.25, "rev-vdW-DF2": 2.44, "optB88-vdW": 2.27, "HSE06-D3(BJ)": 2.1}, {"member": "Mo(CO)₆ [hexacarbonylmolybdenum]", "note": "[C₁₁H₁₉O₂]* + Mo(CO)₆ → [C₁₁H₁₉O₂]Mo(CO)₅* + CO, where the inhibitor's group is in square brackets.", "r²SCAN+rVV10": 1.57, "rev-vdW-DF2": 1.66, "optB88-vdW": 1.41, "HSE06-D3(BJ)": 1.61, "ωB97M-V": 1.48}, {"member": "MoCl₅ [molybdenum pentachloride]", "note": "N–H* + MoCl₅ → N–MoCl₄* + HCl. Its top is a constrained structure, and no saddle.", "r²SCAN+rVV10": 0.93, "rev-vdW-DF2": 1.16, "optB88-vdW": 0.96, "HSE06-D3(BJ)": 0.89}, {"member": "MoO₂Cl₂ [dichlorodioxomolybdenum]", "note": "N–H* + MoO₂Cl₂ → N–MoO₂Cl* + HCl. Its top is a constrained structure, and no saddle.", "r²SCAN+rVV10": 1.17, "rev-vdW-DF2": 1.38, "optB88-vdW": 1.2, "HSE06-D3(BJ)": 1.09}, {"member": "Ru(tmm)(CO)₃ [tricarbonyl(trimethylenemethane)ruthenium]", "note": "[C₁₁H₁₉O₂]* + Ru(tmm)(CO)₃ → [C₁₁H₁₉O₂]Ru(tmm)(CO)₂* + CO, where the inhibitor's group is in square brackets.", "r²SCAN+rVV10": 2.06, "rev-vdW-DF2": 2.13, "optB88-vdW": 1.85, "HSE06-D3(BJ)": 2.1, "ωB97M-V": 1.82}, {"member": "RuO₄ [ruthenium tetroxide]", "note": "[C₁₁H₁₉O₂]* + RuO₄ → [C₁₁H₁₉O₂]O₂RuO₂*, where the inhibitor's group is in square brackets.", "r²SCAN+rVV10": 0.46, "rev-vdW-DF2": 0.66, "optB88-vdW": 0.45, "HSE06-D3(BJ)": 0.53}]}, {"quantity": "the whole precursor's adsorption energy on the layer with one molecule missing, in eV", "methods_and_checks": ["Plane-wave PAW DFT on slabs in the DFT code. Learned potentials proposed the structures, r²SCAN+rVV10 converged them, and any other method is a single point on those. Energies have no zero-point terms. Each member has the fastest of its searched reactions, by transition-state theory at 250 °C and 10 Pa, so the sort can change along the series. A product can fall back until its by-product leaves, or until a further step uses it up, which is assumed to take a second. An H atom that splits off an arriving molecule on a metal is assumed not to return. The layer is one packing in a small periodic cell, on an ideal slab, and a missing molecule repeats in every cell. A real layer has a range of gaps, and boundaries and dirt, and can spread aside to make room. A co-reactant can also change it, as by hydrolysing a silane's remaining ligands. So these numbers don't say whether a real film grows. No barrier in a layer has been checked against a measurement. Forty cases on layers were searched again, from another seed and with twice the effort. In r²SCAN+rVV10, 76 bound states moved by 0.06 eV on average (5% of the binding), and three were lower by 0.2 to 0.9 eV. 126 reactions' tops moved by 0.15 eV (13% of their mean distance from the gas's level): 12 were lower by 0.2 to 1.3 eV, and 14 higher by 0.2 to 1.0. So the fastest rate at 250 °C moved over a hundredfold on 17 of 75 faces. Both searches share their potentials and their rules for sites, and can miss the same path. These are calculated steps on ideal slabs, and no forecast of whether or where a film grows, even where the methods agree. A rule that we built on such steps called 22 of 50 published cases of selective deposition rightly (44%), where always saying “no selectivity” gets 25."], "members": [{"member": "HfCl₄ [hafnium tetrachloride]", "r²SCAN+rVV10": -1.95, "rev-vdW-DF2": -1.68, "optB88-vdW": -2.0, "HSE06-D3(BJ)": -2.22, "ωB97M-V": -2.26}, {"member": "Mo(CO)₆ [hexacarbonylmolybdenum]", "r²SCAN+rVV10": -0.66, "rev-vdW-DF2": -0.51, "optB88-vdW": -0.84, "HSE06-D3(BJ)": -0.75, "ωB97M-V": -0.74}, {"member": "MoCl₅ [molybdenum pentachloride]", "note": "It's held by a transfer of charge, with no bond, and so this depends on its coverage.", "r²SCAN+rVV10": -1.14, "rev-vdW-DF2": -0.98, "optB88-vdW": -1.33, "HSE06-D3(BJ)": -1.08}, {"member": "MoO₂Cl₂ [dichlorodioxomolybdenum]", "r²SCAN+rVV10": -1.08, "rev-vdW-DF2": -0.92, "optB88-vdW": -1.19, "HSE06-D3(BJ)": -1.33}, {"member": "Ru(tmm)(CO)₃ [tricarbonyl(trimethylenemethane)ruthenium]", "r²SCAN+rVV10": -0.77, "rev-vdW-DF2": -0.62, "optB88-vdW": -0.95, "HSE06-D3(BJ)": -0.79, "ωB97M-V": -0.89}, {"member": "RuO₄ [ruthenium tetroxide]", "r²SCAN+rVV10": -0.78, "rev-vdW-DF2": -0.67, "optB88-vdW": -0.89, "HSE06-D3(BJ)": -0.72}]}, {"quantity": "the energy of the fastest reaction's top on the layer with one molecule missing, from the reactants, in eV", "methods_and_checks": ["Plane-wave PAW DFT on slabs in the DFT code. Learned potentials proposed the structures, r²SCAN+rVV10 converged them, and any other method is a single point on those. Energies have no zero-point terms. Each member has the fastest of its searched reactions, by transition-state theory at 250 °C and 10 Pa, so the sort can change along the series. A product can fall back until its by-product leaves, or until a further step uses it up, which is assumed to take a second. An H atom that splits off an arriving molecule on a metal is assumed not to return. The layer is one packing in a small periodic cell, on an ideal slab, and a missing molecule repeats in every cell. A real layer has a range of gaps, and boundaries and dirt, and can spread aside to make room. A co-reactant can also change it, as by hydrolysing a silane's remaining ligands. So these numbers don't say whether a real film grows. No barrier in a layer has been checked against a measurement. Forty cases on layers were searched again, from another seed and with twice the effort. In r²SCAN+rVV10, 76 bound states moved by 0.06 eV on average (5% of the binding), and three were lower by 0.2 to 0.9 eV. 126 reactions' tops moved by 0.15 eV (13% of their mean distance from the gas's level): 12 were lower by 0.2 to 1.3 eV, and 14 higher by 0.2 to 1.0. So the fastest rate at 250 °C moved over a hundredfold on 17 of 75 faces. Both searches share their potentials and their rules for sites, and can miss the same path. These are calculated steps on ideal slabs, and no forecast of whether or where a film grows, even where the methods agree. A rule that we built on such steps called 22 of 50 published cases of selective deposition rightly (44%), where always saying “no selectivity” gets 25."], "members": [{"member": "HfCl₄ [hafnium tetrachloride]", "note": "N–H* + HfCl₄ → N–HfCl₃* + HCl.", "r²SCAN+rVV10": -0.7, "rev-vdW-DF2": -0.51, "optB88-vdW": -0.81, "HSE06-D3(BJ)": -1.01, "ωB97M-V": -0.98}, {"member": "Mo(CO)₆ [hexacarbonylmolybdenum]", "note": "Mo(CO)₆ → Mo(CO)₅* + CO.", "r²SCAN+rVV10": 0.57, "rev-vdW-DF2": 0.76, "optB88-vdW": 0.36, "HSE06-D3(BJ)": 0.48, "ωB97M-V": 0.45}, {"member": "MoCl₅ [molybdenum pentachloride]", "note": "N–H* + MoCl₅ → N–MoCl₄* + HCl.", "r²SCAN+rVV10": -1.04, "rev-vdW-DF2": -0.84, "optB88-vdW": -1.13, "HSE06-D3(BJ)": -1.38}, {"member": "MoO₂Cl₂ [dichlorodioxomolybdenum]", "note": "N–H* + MoO₂Cl₂ → N–MoO₂Cl* + HCl.", "r²SCAN+rVV10": 0.0, "rev-vdW-DF2": 0.09, "optB88-vdW": -0.14, "HSE06-D3(BJ)": -0.27}, {"member": "Ru(tmm)(CO)₃ [tricarbonyl(trimethylenemethane)ruthenium]", "note": "Ru(tmm)(CO)₃ → Ru(tmm)(CO)₂* + CO.", "r²SCAN+rVV10": 1.14, "rev-vdW-DF2": 1.25, "optB88-vdW": 0.83, "HSE06-D3(BJ)": 1.05, "ωB97M-V": 0.82}, {"member": "RuO₄ [ruthenium tetroxide]", "note": "[C₁₁H₁₉O₂]* + RuO₄ → [C₁₁H₁₉O₂]O₂RuO₂*, where the inhibitor's group is in square brackets.", "r²SCAN+rVV10": -0.28, "rev-vdW-DF2": -0.21, "optB88-vdW": -0.37, "HSE06-D3(BJ)": -0.3}]}]}